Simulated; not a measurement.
{"formula": "Na4PoS", "space_group": "I4_1/amd", "property": "band gap", "method": {"name": "HSE06, without phonons or spin–orbit coupling, but for the values that name the coupling", "program": "dft", "known_error": "We have no test against measurement on compounds of Po or At, and in our tests on 56 of Tl, Pb or Bi, HSE06 without spin–orbit coupling missed the measured gap by 0.5 eV on average, and was usually too wide."}, "notes": ["The change that spin–orbit coupling makes to the gap is from HSE06 made self-consistent with it.", "In our tests on 16 gaps under 4 eV, HSE06 with the coupling was 0.2 eV narrower than measured on average, and it can be 1 eV narrower in an ionic crystal.", "The remaining notes are on the crystal's structure and ground state.", "Nearly all the compounds of Po from which the hull is built are copies of like elements' compounds, so a missing competing phase is likelier than usual."], "values": {"band_gap_eV": 2.35, "gap_type": "direct", "valence_top_at": "Γ", "conduction_bottom_at": "Γ", "least_direct_gap_eV": 2.35, "band_gap_with_spin_orbit_eV": 1.86, "least_direct_gap_with_spin_orbit_eV": 1.86}, "structure": {"origin_choice": 2, "cell": {"a": 7.004, "c": 13.665}, "sites": [["Na", "16f", 0.2792, 0, 0], ["Po", "4a", 0, 0.75, 0.125], ["S", "4b", 0, 0.25, 0.375]], "relaxed_in": "r²SCAN+rVV10", "starting_structure": "a guess, made by putting other elements into another crystal's structure, with its cell estimated from like compounds, by learned potentials and a fit to DFT's volumes"}, "ground_state": {"method": "r²SCAN+rVV10", "program": "dft", "energy_above_hull_meV_per_atom": 35, "band_gap_eV": 2.07, "band_gap_with_spin_orbit_eV": 1.63, "magnetic_order": "none"}, "run_times": {"this_property": ["HSE06 single point with band energies (12 atoms, 32 k-points, bands at 2 k-points): 15 s on 16 vCPUs (AMD EPYC).", "HSE06 single point (12 atoms, 16 k-points): 14 s on 16 vCPUs (Intel Xeon).", "HSE06+SOC single point (12 atoms, 16 k-points): 1.9 min on 16 vCPUs (Intel Xeon).", "Together these used 38 vCPU-minutes."]}}